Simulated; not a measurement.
{"formula": "Sc3RhO", "space_group": "I4/mcm", "property": "Bader charges", "method": {"name": "r²SCAN, with Bader's analysis of the density", "program": "our DFT code", "known_error": "In our tests on over 100 crystals, our DFT code's and VASP's mean charges of an element differed by 0.01 e in the median, and by about 0.3 e at most, in perchlorates, where our DFT code's match a calculation with all the electrons."}, "notes": ["Sites are numbered by element in the order of the structure's list, and are given only where an element's atoms differ by 0.05 e or more.", "A Bader charge is not an oxidation state: in a salt it's usually smaller, and in an alloy it also counts how the atoms share the space.", "Our own script averages the atoms' charges, and gives any maximum of the density on a bond between two like atoms of a non-metal or metalloid to those atoms.", "Electrons between the atoms, as in an electride, count as an atom's unless the density has a maximum there."], "caution": "The crystal's structure or ground state is in some doubt; see the notes after the results.", "values": {"mean_charges_e": {"Sc": 1.47, "Rh": -2.87, "O": -1.54}, "charges_of_unlike_sites_e": {"Sc1": 1.53, "Sc2": 1.44}, "mean_basin_volumes_Å3": {"Sc": 11.5, "Rh": 34.3, "O": 11.8}}, "structure": {"cell": {"a": 6.074, "c": 8.723}, "sites": [["Sc", "4a", 0, 0, 0.25], ["Sc", "8h", 0.1887, 0.6887, 0], ["Rh", "4b", 0, 0.5, 0.25], ["O", "4c", 0, 0, 0]], "relaxed_in": "r²SCAN", "starting_structure": "a guess, made by putting other elements into another crystal's structure, and relaxing or resizing it with learned potentials"}, "ground_state": {"method": "r²SCAN", "program": "our DFT code", "energy_above_hull_meV_per_atom": 26, "magnetic_order": "ferromagnetic"}, "notes_on_the_results": {"notes": ["The remaining notes are on the crystal's structure and ground state.", "DFT often gives a metal weak moments that the real one lacks, so this one's may not be real."]}, "run_times": {"this_property": ["Our DFT code, r²SCAN single point with Bader charges (10 atoms, 8×8×8 k-mesh, spin-polarised): 42 s on 4 vCPUs (AMD EPYC)."]}}